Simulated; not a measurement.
{"formula": "CaNi2In3", "space_group": "Cmcm", "property": "orbital make-up of the electronic states", "method": {"name": "r²SCAN, with Löwdin's projections of the states", "program": "our DFT code", "known_error": "In our tests on 61 crystals, our DFT code and VASP agreed within 0.05 eV on a centre and 1 point on a share nine times in ten, but another choice of orbitals often changes a share by 10 to 60% of itself, and typically moves a centre by 0.1 eV, or by 0.3 for an early metal's d and 0.7 for a metal's p."}, "notes": ["Our DFT code projects the states on free atoms' orbitals, made orthogonal by Löwdin's method, and our own script averages over energy, so counts and shares are approximate.", "A shell's centre is the mean energy of the middle 80% of its filled states, over all its element's atoms, and its marks are the means around their 10% and 90% points. Its count includes its share of the bonds, so a formally empty shell has one too.", "Energies are from the Fermi level, and states are counted down to −12 eV, or −17 for In 5s and In 5p. A shell may have gaps between its marks, so its centre is a mean and needn't be a level. Weight in a distant band can pull a mark far out, and the centre too.", "Densities of states are of both spins, and are converged to about 5%, except beside narrow peaks and in dips. Those at the Fermi level are averaged over about 0.1 eV, so beside a steep edge they take in its tail.", "The rest of the states lies in shells that aren't named, such as most elements' outer s, or in no orbital, as between the atoms. Most metals' empty p shells aren't projected on, so their neighbours' counts and shares take in part of that weight.", "The empty d shell of Ca is projected on for the shares, and not for the counts.", "The d shell of Ca is wide enough to take in part of the neighbours' states, so its weight at the Fermi level can be too high.", "These states are calculated without spin–orbit coupling, which would split In 5p."], "caution": "The crystal's structure or ground state is in some doubt; see the notes after the results.", "structure": {"cell": {"a": 9.753, "b": 8.64, "c": 5.6}, "sites": [["Ca", "4c", 0, 0.117, 0.25], ["Ni", "8e", 0.274, 0, 0], ["In", "4c", 0, 0.488, 0.25], ["In", "8g", 0.1777, 0.7717, 0.25]], "relaxed_in": "r²SCAN", "starting_structure": "a guess, made by putting other elements into a known structure and scaling its cell"}, "values": {"filled_shells": {"Ni 3d": {"electrons_per_atom": 9.0, "centre_eV": -1.73, "lower_mark_eV": -2.8, "upper_mark_eV": -0.9}, "In 5s": {"electrons_per_atom": 1.2, "centre_eV": -5.83, "lower_mark_eV": -8.9, "upper_mark_eV": -2.3}, "In 5p": {"electrons_per_atom": 2.4, "centre_eV": -3.13, "lower_mark_eV": -7.2, "upper_mark_eV": -0.6}}, "states_at_the_fermi_level_per_eV_per_atom": 0.45, "mean_states_per_eV_per_atom_in_ranges_from_the_fermi_level": {"−1.5 to 0 eV": 0.93, "−0.3 to 0 eV": 0.47, "0 to 0.3 eV": 0.45, "0 to 1.5 eV": 0.37}, "shares_at_the_fermi_level_percent": {"Ni 3d": 43, "In 5p": 35, "Ca 3d": 11, "In 5s": 5, "the rest": 6}, "states_at_the_fermi_level_per_eV_per_atom_of_its_element": {"Ca 3d": 0.29, "Ni 3d": 0.59, "In 5s": 0.043, "In 5p": 0.32}}, "ground_state": {"method": "r²SCAN", "program": "our DFT code", "energy_above_hull_meV_per_atom": 79, "magnetic_order": "none"}, "notes_on_the_results": {"notes": ["Within 1.5 eV of the Fermi level the density of states, per eV and atom and averaged over about 0.1 eV, is highest (1.97) at −1.20 eV. It stays above half of that from −2.68 to −1.02 eV, which reaches beyond those 1.5 eV. Within 1.5 eV of the Fermi level it is lowest (0.29) at +0.75 eV.", "The remaining notes are on the crystal's structure and ground state.", "The crystal's relaxation moved far from the starting structure."]}, "run_times": {"this_property": ["Our DFT code, r²SCAN single point with density of states, 2 runs (12 atoms, 252 k-points, 1,200-point k-mesh for the density of states): 32 to 34 s each on 16 vCPUs (AMD EPYC).", "Of these, the runs added for the analysis of the shells (methods run: r²SCAN) used 9.1 vCPU-minutes.", "Of these, the runs added for the analysis of the Fermi level (methods run: r²SCAN) used 8.5 vCPU-minutes.", "A calculation may also rest on runs that weren't added for it."]}}